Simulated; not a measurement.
{"formula": "Ba3Sr2Ti5O15", "space_group": "C2/m", "property": "relaxed structure and ground state", "method": {"name": "r²SCAN", "program": "VASP 6.6.1", "in_general": "The crystal is relaxed with density functional theory in VASP, a plane-wave PAW code, using r²SCAN, a meta-GGA functional, with spin. DFT starts from a learned potential's guess (PET-MAD or PET-OMat) where that lies near the starting structure, and from the starting structure too where the guess goes far. A few collinear magnetic orders are tried wherever a moment survives, and the relaxation keeps the starting symmetry unless such an order lowers it. All this is at 0 K, for perfectly ordered crystals, without zero-point energy, spin–orbit coupling, a Hubbard U or long-range dispersion forces. VASP gives the energies, forces and stresses, and our own optimiser moves the atoms and the cell, with the stress corrected for the finite cutoff.", "caveats": ["The real crystal has Ba and Sr at random. This is an ordered model of it, in a supercell of five formula units, which isn't cubic."]}, "values": {"volume_Å3_per_atom": 12.42, "density_g_per_cm3": 5.71, "formation_energy_eV_per_atom": -3.43, "cohesive_energy_eV_per_atom": 6.43, "band_gap_eV": 2.19, "least_direct_gap_eV": 2.31, "magnetic_order": "none"}, "structure": {"cell": {"a": 16.79, "b": 5.602, "c": 6.86, "beta": 105.8}, "sites": [["Ba", "2a", 0, 0, 0], ["Ba", "4i", 0.4002, 0, 0.6016], ["Sr", "4i", 0.1997, 0, 0.8006], ["Ti", "2c", 0, 0, 0.5], ["Ti", "4i", 0.2011, 0, 0.2999], ["Ti", "4i", 0.3978, 0, 0.0996], ["O", "2b", 0, 0.5, 0], ["O", "4f", 0.25, 0.25, 0.5], ["O", "4i", 0.1006, 0, 0.3996], ["O", "4i", 0.2994, 0, 0.1989], ["O", "8j", 0.0523, 0.2475, 0.7002], ["O", "8j", 0.1533, 0.2504, 0.0971]], "relaxed_in": "r²SCAN", "starting_structure": "a guess, made by putting Sr on some of the Ba sites of a supercell of BaTiO3", "before_relaxation": {"space_group": "C2/m", "cell": {"a": 16.793, "b": 5.598, "c": 6.856, "beta": 105.79}, "sites": [["Ba", "2a", 0, 0, 0], ["Ba", "4i", 0.4, 0, 0.6], ["Sr", "4i", 0.2, 0, 0.8], ["Ti", "2c", 0, 0, 0.5], ["Ti", "4i", 0.2, 0, 0.3], ["Ti", "4i", 0.4, 0, 0.1], ["O", "2b", 0, 0.5, 0], ["O", "4f", 0.25, 0.25, 0.5], ["O", "4i", 0.1, 0, 0.4], ["O", "4i", 0.3, 0, 0.2], ["O", "8j", 0.05, 0.25, 0.7], ["O", "8j", 0.15, 0.25, 0.1]]}}, "notes_on_the_results": {"notes": ["Relaxed Ba₃Sr₂Ti₅O₁₅: space group C2/m, 25 atoms in the primitive cell, 12.42 Å³ per atom, 5.71 g/cm³", "Neighbours: Ba1 and Ba2 have 12 O at 2.79 to 2.85 Å [BaO₁₂ cuboctahedron]. Sr has 12 O at 2.75 to 2.81 Å [SrO₁₂ cuboctahedron]. Ti1, Ti2 and Ti3 have 6 O at 1.95 to 2.01 Å [TiO₆ octahedron]. O1 has 2 Ti at 2.01 Å (180° apart) and 4 Ba (2 at 2.79 and 2 at 2.80 Å). O2 and O6 have 2 Ti at 1.97 to 1.98 Å (178 to 180° apart), 2 Ba at 2.80 to 2.85 Å and 2 Sr at 2.75 to 2.81 Å. O3 and O5 have 2 Ti at 1.98 to 1.99 Å (179 to 180° apart), 3 Ba at 2.80 to 2.84 Å and 1 Sr at 2.76 to 2.80 Å. O4 has 2 Ti at 1.95 and 1.96 Å (180° apart), 3 Sr (1 at 2.79 and 2 at 2.80 Å) and 1 Ba at 2.82 Å. The shortest Sr–Ti distance is 3.40 Å, Ba–Ti 3.42 Å, Ti–Ti 3.91 Å, Ba–Sr 3.95 Å, Ba–Ba 3.95 Å and Sr–Sr 3.96 Å.", "Formation energy: −3.430 eV per atom, from bcc Ba (space group Im-3m), fcc Sr (space group Fm-3m, ferromagnetic in r²SCAN, unlike the real metal; the moments lower it by about 8 meV per atom), ω-Ti (space group P6/mmm, lower in r²SCAN than its usual form) and O₂ molecules.", "Magnetism: no moments survive from a start with parallel spins.", "Band gap (r²SCAN): 2.19 eV, indirect, from the zone-boundary point k = (1, 0, −0.5) to Γ. The least direct gap is 2.31 eV, at a point near k = (0.1, 0.06, 0.11). Here k is in the reciprocal axes of the conventional cell."]}, "run_times": {"this_calculation": ["The learned potential PET-MAD, first guess at the structure, which DFT may not use (25 atoms): 16 s on 4 vCPUs (AMD EPYC).", "VASP, r²SCAN single point (25 atoms, 16 k-points, spin-polarised, light settings): 8.6 min on 4 vCPUs (Intel Xeon).", "VASP, r²SCAN single point (25 atoms, 72 k-points): 8.5 min on 16 vCPUs (AMD EPYC).", "The learned potential PET-OMat, finite-difference Hessian to precondition DFT's relaxation (25 atoms): 10 s on 4 vCPUs (AMD EPYC).", "VASP, r²SCAN relaxation (25 atoms, 16 k-points, 2 steps): 4.3 min on 16 vCPUs (AMD EPYC).", "VASP, r²SCAN single point with band energies (25 atoms, 36 k-points, bands at 202 k-points): 36 min on 16 vCPUs (AMD EPYC).", "Together these used 14 vCPU-hours."]}}